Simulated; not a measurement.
{"formula": "Y2PtGe6", "space_group": "Cmce", "property": "orbital make-up of the electronic states", "method": {"name": "r²SCAN, with Löwdin's projections of the states", "program": "our DFT code", "known_error": "In our tests on 61 crystals, our DFT code and VASP agreed within 0.05 eV on a centre and 1 point on a share nine times in ten, but another choice of orbitals often changes a share by 10 to 60% of itself, and typically moves a centre by 0.1 eV, or by 0.3 for an early metal's d and 0.7 for a metal's p."}, "notes": ["Our DFT code projects the states on free atoms' orbitals, made orthogonal by Löwdin's method, and our own script averages over energy, so counts and shares are approximate.", "A shell's centre is the mean energy of the middle 80% of its filled states, over all its element's atoms, and its marks are the means around their 10% and 90% points. Its count includes its share of the bonds, so a formally empty shell has one too.", "Energies are from the Fermi level, and states are counted down to −12 eV, or −17 for Y 4d, Ge 4s and Ge 4p. A shell may have gaps between its marks, so its centre is a mean and needn't be a level. Weight in a distant band can pull a mark far out, and the centre too.", "Densities of states are of both spins, and are converged to about 5%, except beside narrow peaks and in dips. Those at the Fermi level are averaged over about 0.1 eV, so beside a steep edge they take in its tail.", "The rest of the states lies in shells that aren't named, such as most elements' outer s, or in no orbital, as between the atoms. Most metals' empty p shells aren't projected on, so their neighbours' counts and shares take in part of that weight.", "The d shell of Y is wide enough to take in part of the neighbours' states, so its weight in the filled states and at the Fermi level can be too high.", "These states are calculated without spin–orbit coupling, which would split Pt 5d."], "values": {"filled_shells": {"Y 4d": {"electrons_per_atom": 2.1, "centre_eV": -2.91, "lower_mark_eV": -8.6, "upper_mark_eV": -0.5}, "Pt 5d": {"electrons_per_atom": 8.9, "centre_eV": -4.41, "lower_mark_eV": -6.3, "upper_mark_eV": -2.2}, "Ge 4s": {"electrons_per_atom": 1.4, "centre_eV": -9.04, "lower_mark_eV": -11.9, "upper_mark_eV": -4.0}, "Ge 4p": {"electrons_per_atom": 2.8, "centre_eV": -3.67, "lower_mark_eV": -8.7, "upper_mark_eV": -1.2}}, "states_at_the_fermi_level_per_eV_per_atom": 0.18, "mean_states_per_eV_per_atom_in_ranges_from_the_fermi_level": {"−1.5 to 0 eV": 0.32, "−0.3 to 0 eV": 0.21, "0 to 0.3 eV": 0.24, "0 to 1.5 eV": 0.31}, "shares_at_the_fermi_level_percent": {"Y 4d": 43, "Ge 4p": 36, "Pt 5d": 9, "Ge 4s": 7, "the rest": 4}, "states_at_the_fermi_level_per_eV_per_atom_of_its_element": {"Y 4d": 0.35, "Pt 5d": 0.14, "Ge 4s": 0.018, "Ge 4p": 0.096}}, "structure": {"cell": {"a": 8.146, "b": 8.043, "c": 21.793}, "sites": [["Y", "16g", 0.2489, 0.1246, 0.0804], ["Pt", "8f", 0, 0.1258, 0.8584], ["Ge", "8f", 0, 0.096, 0.3063], ["Ge", "8f", 0, 0.1198, 0.541], ["Ge", "8f", 0, 0.1309, 0.9713], ["Ge", "8f", 0, 0.1532, 0.1933], ["Ge", "16g", 0.2228, 0.1254, 0.6935]], "relaxed_in": "r²SCAN", "starting_structure": "a guess, made by putting other elements into another crystal's structure, and relaxing or resizing it with learned potentials"}, "ground_state": {"method": "r²SCAN", "program": "our DFT code", "energy_above_hull_meV_per_atom": 0, "magnetic_order": "none"}, "notes_on_the_results": {"notes": ["Within 1.5 eV of the Fermi level the density of states, per eV and atom and averaged over about 0.1 eV, is highest (0.59) at +1.45 eV. Within 1.5 eV of the Fermi level it is lowest (0.16) at −0.05 eV."]}, "run_times": {"this_property": ["Our DFT code, r²SCAN single point with density of states (36 atoms, 108 k-points, 432-point k-mesh for the density of states): 5.0 min on 16 vCPUs (Intel Xeon)."]}}